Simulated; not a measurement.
{"material": "Fm-3m Ag(100) on P6₃/m Ba₄Ta₂O₉(0001)", "family": "metals on semiconductors and insulators", "design": {"substrate": "Ba4Ta2O9", "film": "Ag", "fit": 1}, "method": "One abrupt interface between two stoichiometric slabs in vacuum, at 0 K, with the film strained to the substrate. Indices are on the axes of each space group's standard setting. Each crystal was relaxed beforehand in r²SCAN+rVV10 in VASP. The learned potential PET-MAD ranked its faces and endings, and with D3 chose the arrangement, and but for magnetic metals and some other magnets set the film's thinning and inner displacements and each slab's far face, which DFT holds as they are. r²SCAN+rVV10 in our DFT code (PAW, 480 eV, dipole correction) relaxed up to 6 Å on each side of the interface, and the same atoms of each slab alone, for up to three pairs of endings. The values are those of the pair with the highest work of separation less the cost of its two cuts, which is the potential's less what the bare slabs gain in DFT. Band edges are those of the unstrained bulk crystals in HSE06, plus any spin–orbit shift from r²SCAN in VASP, lined up by the atoms' potentials in each slab's middle, and followed to the interface along any field there.", "check_against_measurements": {"summary": "The barriers were compared with published measurements on 249 pairs, whatever face was measured and with a pair's two barriers related by its measured gap, and were 0.45 eV off for electrons and 0.53 for holes (root mean square), with the largest misses on wide gaps. Their differences between two substrates under one metal beat predicting none, though for electrons only narrowly without the gaps of over 5 eV, but those between two metals on one substrate didn't: they were 0.44 eV off against 0.38, though 70% of those measured at 0.2 eV or more had the right sign. The works were compared with those of 62 pairs, mostly from liquid drops on ceramics or glass and then raised by 28% (the median by which the solid metals' calculated surface energies exceed their liquids' measured surface tensions), and were 0.76 J/m² too high on average, most of all on nitrides, SiC and diamond, and their differences were worse than predicting none (1.04 against 0.54 J/m²). The dipole is unchecked. Where two metals' barriers were calculated to differ by 0.65 eV or more, the measured difference was typically a third of that, so a ranking of metals is the calculation's, and may not hold in real contacts. The 25 electron barriers that were calculated at 0.6 eV or less, with 1.5 eV or more for holes, were 0.5 eV too low on average. About a fifth of the library was added after this comparison: most of its magnets, ordered alloys and semimetals, every crystal of over 24 atoms, and those with Pr, Nd or a noble gas. Eleven electron barriers with those metals, seven of them Cr's, were then 0.77 eV off, or 0.43 without Cr on BN, which was 2.2 eV too low. Three more were stopped unfinished.", "properties": {"electron barrier": {"bar": "missed, with an error in a change of substrate of 0.63 eV, against a bar of 0.40 and 1.31 for predicting no change", "least_change_taken_as_resolved": "0.65 eV"}, "hole barrier": {"bar": "missed, with an error in a change of substrate of 0.80 eV, against a bar of 0.40 and 1.71 for predicting no change", "least_change_taken_as_resolved": "0.8 eV"}}, "failed": {"a barrier's change between two metals on one substrate": "an error of 0.44 eV, against a bar of 0.40 and 0.38 for predicting no change", "work of separation": "an error in a change of 1.04 J/m², against a bar of 0.45 and 0.54 for predicting no change"}}, "known_limit": "Against measurements of liquid metals on crystals with a gap, this method's works of separation did worse than predicting no change. They are those of ideal, clean faces, and can be many times the measured ones, above all on diamond, SiC and nitrides.", "warnings": ["Only those faces of Ba₄Ta₂O₉ that have small cells were tried, so it may have one of lower energy.", "Nothing tests how far the two crystals would react in time, or whether this interface could be grown. Other faces, endings or oxygen contents can give very different values."], "caution": "Some of these results are doubtful; see the notes after them.", "substrate": {"formula": "Ba4Ta2O9", "space_group": "P6_3/m", "lattice_lengths_A": [6.069, 6.069, 16.417], "face": "(0001)", "cells_in_the_ending": 2, "outer_planes_before_relaxing": "Ba, O₆ at 1.8 Å, Ba₂ at 2.2 Å, Ta₂ at 2.6 Å", "on_the_relaxed_bare_face": "each element's outermost atom lies at a depth of 0.0 Å for Ba, 1.3 Å for O and 2.3 Å for Ta", "hse06_gap_eV": 5.6, "r2scan_rvv10_gap_without_spin_orbit_coupling_eV": 4.56, "spin_orbit_coupling_included": true, "bare_ionisation_energy_eV": 4.29, "bare_electron_affinity_eV": -1.31}, "film": {"formula": "Ag", "space_group": "Fm-3m", "lattice_lengths_A": [4.083, 4.083, 4.083], "face": "(100)", "cells_in_the_ending": 1, "outer_planes_before_relaxing": "Ag, Ag at 2.0 Å", "note": "The lattice lengths are the unstrained crystal's, and the bare levels the strained film's.", "bare_work_function_eV": 4.22}, "fit": "15 cells of Ag(100) on 4 of Ba₄Ta₂O₉(0001), with [035] along [1-210], in 127.6 Å² and 270 atoms; the film is strained by +3.0% and −0.9% in the plane and −1.2% along its normal", "values": {"electron_barrier_eV": 4.65, "hole_barrier_eV": 0.95, "work_of_separation_J_per_m2": 0.28, "shortest_distance_across_A": 3.23, "interface_dipole_eV": 0.87}, "standard_errors": {}, "definitions": {"electron_barrier_eV": "The substrate's conduction edge less the Fermi level.", "hole_barrier_eV": "The Fermi level less the substrate's valence edge.", "work_of_separation_J_per_m2": "The energy to part the interface into two relaxed slabs, with the film still strained.", "shortest_distance_across_A": "The shortest distance between an atom of the substrate and one of the film.", "interface_dipole_eV": "How far joining raises the film's levels against the substrate's, from where a common vacuum level puts them."}, "search": ["the learned potential PET-MAD, with D3's dispersion, relaxed 30 placings, and has a work of separation of 0.41 J/m² for this one", "Ba₄Ta₂O₉(0001) is made neutral by a partly filled outer plane, and ends, before relaxing and in 2 cells of its face, in Ba, O₆ at 1.8 Å, Ba₂ at 2.2 Å, Ta₂ at 2.6 Å"], "other_endings": [], "bonding": "shortest distance across 3.23 Å (Ag–Ba, the film's atom first); contacts within 1.17 times their covalent radii and 0.7 Å of both atoms' shortest: Ag–Ba 4.7 per nm² at 3.23–3.66 Å", "structure": {"cell_A": [[6.069, 10.513, 0.0], [-12.139, 0.0, 0.0], [0.0, 0.0, 50.4]], "symbols": "Ba O O O O O O Ba Ba Ta Ta Ba O O O Ba O O O Ta Ta Ba Ba O O O O O O Ba Ba O O O O O O Ba Ba Ta Ta Ba O O O Ba O O O Ta Ta Ba Ba O O O O O O Ba Ba O O O O O O Ba Ba Ta Ta Ba O O O Ba O O O Ta Ta Ba Ba O O O O O O Ba Ba O O O O O O Ba Ba Ta Ta Ba O O O Ba O O O Ta Ta Ba Ba O O O O O O Ba Ba O O O O O O Ba Ba Ta Ta Ba O O O Ba O O O Ta Ta Ba Ba O O O O O O Ba Ba O O O O O O Ba Ba Ta Ta Ba O O O Ba O O O Ta Ta Ba Ba O O O O O O Ba Ag Ag Ag Ag Ag Ag Ag Ag Ag Ag Ag Ag Ag Ag Ag Ag Ag Ag Ag Ag Ag Ag Ag Ag Ag Ag Ag Ag Ag Ag Ag Ag Ag Ag Ag Ag Ag Ag Ag Ag Ag Ag Ag Ag Ag Ag Ag Ag Ag Ag Ag Ag Ag Ag Ag Ag Ag Ag Ag Ag Ag Ag Ag Ag Ag Ag Ag Ag Ag Ag Ag Ag Ag Ag Ag Ag Ag Ag Ag Ag Ag Ag Ag Ag Ag Ag Ag Ag Ag Ag", "substrate_atoms": 180, "positions_from_the_learned_potential_A": [[0.04, 10.47, 6.83], [-1.27, 9.13, 8.31], [-4.06, 10.03, 8.14], [-3.46, 7.18, 8.34], [-4.52, 4.03, 8.36], [-1.31, 4.54, 8.4], [-0.36, 1.76, 8.31], [-3.04, 1.91, 8.79], [-6.03, 6.81, 8.66], [-2.98, 8.76, 9.15], [-6.09, 3.47, 9.17], [-6.07, 0.0, 10.74], [-4.47, 8.31, 10.61], [-2.72, 10.29, 10.65], [-1.85, 7.77, 10.64], [-3.03, 5.26, 10.49], [-1.46, 2.93, 10.69], [-5.81, 5.0, 10.65], [-4.89, 2.47, 10.68], [-3.03, 8.76, 12.14], [-6.07, 3.5, 12.14], [-3.03, 1.75, 12.59], [-6.07, 7.01, 12.59], [-3.45, 7.12, 12.98], [-1.4, 9.22, 12.98], [-4.25, 9.94, 12.98], [-0.42, 1.86, 12.98], [-4.44, 3.97, 12.98], [-1.21, 4.69, 12.98], [-6.07, 0.0, 14.76], [-3.03, 5.26, 14.76], [-2.62, 3.39, 16.53], [-4.66, 1.29, 16.53], [-1.82, 0.57, 16.53], [-5.65, 8.65, 16.53], [-1.63, 6.55, 16.53], [-4.85, 5.83, 16.53], [-3.03, 8.76, 16.93], [-6.07, 3.5, 16.93], [-3.03, 1.75, 17.38], [-6.07, 7.01, 17.38], [-6.07, 0.0, 18.86], [-1.58, 2.26, 18.86], [-3.32, 0.23, 18.86], [-4.2, 2.76, 18.86], [-3.03, 5.26, 18.86], [-4.61, 7.52, 18.86], [-0.29, 5.49, 18.86], [-1.17, 8.02, 18.86], [-3.03, 1.75, 20.35], [-6.07, 7.01, 20.35], [-3.03, 8.76, 20.8], [-6.07, 3.5, 20.8], [-4.66, 1.29, 21.19], [-1.82, 0.57, 21.19], [-2.62, 3.39, 21.19], [-1.63, 6.55, 21.19], [-4.85, 5.83, 21.19], [-5.65, 8.65, 21.19], [-6.07, 0.0, 22.97], [-3.03, 5.26, 22.97], [-1.4, 9.22, 24.74], [-4.25, 9.94, 24.74], [-3.45, 7.12, 24.74], [-4.44, 3.97, 24.74], [-1.21, 4.69, 24.74], [-0.42, 1.86, 24.74], [-3.03, 1.75, 25.14], [-6.07, 7.01, 25.14], [-3.04, 8.77, 25.59], [-6.07, 3.5, 25.61], [-6.07, 0.02, 27.25], [-4.51, 8.21, 27.03], [-2.78, 10.27, 27.07], [-1.86, 7.75, 27.06], [-3.03, 5.26, 27.02], [-1.44, 3.04, 27.09], [-5.74, 5.04, 27.05], [-4.9, 2.5, 27.08], [-3.07, 8.75, 28.56], [-6.03, 3.51, 28.58], [-3.03, 1.56, 29.14], [-6.08, 7.19, 28.99], [-3.42, 7.05, 29.38], [-1.5, 9.32, 29.38], [-4.36, 9.84, 29.32], [-0.46, 1.93, 29.39], [-4.33, 3.89, 29.38], [-1.07, 4.8, 29.46], [-2.98, 5.22, 30.9], [-6.03, 10.47, 6.83], [4.8, 9.13, 8.31], [2.01, 10.03, 8.14], [2.61, 7.18, 8.34], [1.55, 4.03, 8.36], [-7.38, 4.54, 8.4], [-6.43, 1.76, 8.31], [-9.11, 1.91, 8.79], [0.04, 6.81, 8.66], [3.09, 8.76, 9.15], [-0.02, 3.47, 9.17], [-0.0, 0.0, 10.74], [1.6, 8.31, 10.61], [3.35, 10.29, 10.65], [4.21, 7.77, 10.64], [-9.1, 5.26, 10.49], [-7.53, 2.93, 10.69], [0.26, 5.0, 10.65], [1.18, 2.47, 10.68], [3.03, 8.76, 12.14], [-0.0, 3.5, 12.14], [-9.1, 1.75, 12.59], [-0.0, 7.01, 12.59], [2.62, 7.12, 12.98], [4.66, 9.22, 12.98], [1.82, 9.94, 12.98], [-6.48, 1.86, 12.98], [1.63, 3.97, 12.98], [-7.28, 4.69, 12.98], [0.0, 0.0, 14.76], [3.03, 5.26, 14.76], [-8.69, 3.39, 16.53], [-10.73, 1.29, 16.53], [-7.89, 0.57, 16.53], [0.42, 8.65, 16.53], [-7.7, 6.55, 16.53], [1.21, 5.83, 16.53], [3.03, 8.76, 16.93], [-0.0, 3.5, 16.93], [-9.1, 1.75, 17.38], [-0.0, 7.01, 17.38], [0.0, 0.0, 18.86], [-7.64, 2.26, 18.86], [-9.39, 0.23, 18.86], [-10.27, 2.76, 18.86], [3.03, 5.26, 18.86], [1.46, 7.52, 18.86], [-6.36, 5.49, 18.86], [-7.24, 8.02, 18.86], [-9.1, 1.75, 20.35], [-0.0, 7.01, 20.35], [3.03, 8.76, 20.8], [-0.0, 3.5, 20.8], [-10.73, 1.29, 21.19], [-7.89, 0.57, 21.19], [-8.69, 3.39, 21.19], [-7.7, 6.55, 21.19], [1.21, 5.83, 21.19], [0.42, 8.65, 21.19], [0.0, 0.0, 22.97], [3.03, 5.26, 22.97], [4.66, 9.22, 24.74], [1.82, 9.94, 24.74], [2.62, 7.12, 24.74], [1.63, 3.97, 24.74], [-7.28, 4.69, 24.74], [-6.48, 1.86, 24.74], [-9.1, 1.75, 25.14], [-0.0, 7.01, 25.14], [3.03, 8.76, 25.59], [-0.0, 3.5, 25.61], [-0.01, 0.02, 27.26], [1.56, 8.21, 27.03], [3.29, 10.27, 27.08], [4.21, 7.74, 27.06], [3.03, 5.25, 27.03], [-7.51, 3.04, 27.09], [0.32, 5.03, 27.06], [1.17, 2.5, 27.08], [3.0, 8.74, 28.57], [0.04, 3.5, 28.58], [-9.07, 1.56, 29.14], [-0.01, 7.21, 29.02], [2.64, 7.03, 29.38], [4.57, 9.29, 29.39], [1.71, 9.82, 29.34], [-6.5, 1.93, 29.41], [1.74, 3.86, 29.4], [-7.15, 4.8, 29.44], [-9.05, 5.19, 30.9], [-0.74, 2.0, 43.57], [1.08, 3.05, 41.59], [-0.74, 2.0, 39.57], [1.09, 3.03, 37.56], [-0.71, 1.94, 35.54], [1.09, 3.07, 33.54], [-4.79, 9.01, 43.57], [-2.97, 10.06, 41.59], [-4.79, 9.01, 39.57], [-2.97, 10.07, 37.55], [-4.81, 9.06, 35.51], [-2.97, 10.08, 33.45], [4.52, 9.71, 43.57], [-11.87, 0.25, 41.59], [4.52, 9.71, 39.57], [-11.86, 0.25, 37.57], [4.51, 9.71, 35.48], [-11.88, 0.25, 33.46], [-2.76, 5.5, 43.57], [-0.94, 6.56, 41.59], [-2.77, 5.51, 39.57], [-0.95, 6.57, 37.56], [-2.76, 5.52, 35.58], [-0.95, 6.55, 33.59], [-5.6, 6.2, 43.57], [-3.78, 7.26, 41.59], [-5.6, 6.21, 39.57], [-3.78, 7.29, 37.56], [-5.6, 6.26, 35.6], [-3.8, 7.29, 33.61], [3.71, 6.91, 43.57], [-6.61, 7.96, 41.59], [3.71, 6.91, 39.57], [-6.62, 7.99, 37.56], [3.7, 6.96, 35.56], [-6.62, 7.94, 33.5], [-3.57, 2.7, 43.57], [-1.75, 3.75, 41.59], [-3.57, 2.7, 39.57], [-1.75, 3.73, 37.56], [-3.56, 2.65, 35.55], [-1.73, 3.72, 33.66], [-6.41, 3.4, 43.57], [-4.59, 4.45, 41.59], [-6.41, 3.41, 39.57], [-4.59, 4.45, 37.55], [-6.41, 3.33, 35.58], [-4.61, 4.44, 33.7], [-9.24, 4.1, 43.57], [-7.42, 5.15, 41.59], [-9.24, 4.11, 39.57], [-7.42, 5.16, 37.55], [-9.23, 4.07, 35.57], [-7.37, 5.16, 33.72], [0.07, 4.8, 43.57], [1.89, 5.85, 41.59], [0.07, 4.81, 39.57], [1.88, 5.87, 37.55], [0.05, 4.78, 35.6], [1.82, 5.89, 33.74], [1.69, 10.41, 43.57], [-2.56, 0.95, 41.59], [1.69, 10.41, 39.57], [-2.56, 0.93, 37.55], [1.68, 10.41, 35.46], [-2.56, 0.95, 33.48], [-7.21, 0.6, 43.57], [-5.4, 1.65, 41.59], [-7.22, 0.6, 39.57], [-5.38, 1.62, 37.56], [-7.2, 0.57, 35.46], [-5.38, 1.66, 33.46], [-10.05, 1.3, 43.57], [-8.23, 2.35, 41.59], [-10.05, 1.3, 39.57], [-8.22, 2.32, 37.55], [-10.03, 1.28, 35.49], [-8.22, 2.37, 33.51], [0.88, 7.61, 43.57], [2.7, 8.66, 41.59], [0.88, 7.61, 39.57], [2.68, 8.69, 37.56], [0.84, 7.69, 35.56], [2.7, 8.63, 33.46], [-1.95, 8.31, 43.57], [-0.14, 9.36, 41.59], [-1.96, 8.31, 39.57], [-0.15, 9.39, 37.56], [-1.97, 8.35, 35.51], [-0.13, 9.33, 33.42]], "relaxed_positions_A": [[0.04, 10.47, 6.83], [-1.27, 9.13, 8.31], [-4.06, 10.03, 8.14], [-3.46, 7.18, 8.34], [-4.52, 4.03, 8.36], [-1.31, 4.54, 8.4], [-0.36, 1.76, 8.31], [-3.04, 1.91, 8.79], [-6.03, 6.81, 8.66], [-2.98, 8.76, 9.15], [-6.09, 3.47, 9.17], [-6.07, 0.0, 10.74], [-4.47, 8.31, 10.61], [-2.72, 10.29, 10.65], [-1.85, 7.77, 10.64], [-3.03, 5.26, 10.49], [-1.46, 2.93, 10.69], [-5.81, 5.0, 10.65], [-4.89, 2.47, 10.68], [-3.03, 8.76, 12.14], [-6.07, 3.5, 12.14], [-3.03, 1.75, 12.59], [-6.07, 7.01, 12.59], [-3.45, 7.12, 12.98], [-1.4, 9.22, 12.98], [-4.25, 9.94, 12.98], [-0.42, 1.86, 12.98], [-4.44, 3.97, 12.98], [-1.21, 4.69, 12.98], [-6.07, 0.0, 14.76], [-3.03, 5.26, 14.76], [-2.62, 3.39, 16.53], [-4.66, 1.29, 16.53], [-1.82, 0.57, 16.53], [-5.65, 8.65, 16.53], [-1.63, 6.55, 16.53], [-4.85, 5.83, 16.53], [-3.03, 8.76, 16.93], [-6.07, 3.5, 16.93], [-3.03, 1.75, 17.38], [-6.07, 7.01, 17.38], [-6.07, 0.0, 18.86], [-1.58, 2.26, 18.86], [-3.32, 0.23, 18.86], [-4.2, 2.76, 18.86], [-3.03, 5.26, 18.86], [-4.61, 7.52, 18.86], [-0.29, 5.49, 18.86], [-1.17, 8.02, 18.86], [-3.03, 1.75, 20.35], [-6.07, 7.01, 20.35], [-3.03, 8.76, 20.8], [-6.07, 3.5, 20.8], [-4.66, 1.29, 21.19], [-1.82, 0.57, 21.19], [-2.62, 3.39, 21.19], [-1.63, 6.55, 21.19], [-4.85, 5.83, 21.19], [-5.65, 8.65, 21.19], [-6.07, 0.0, 22.97], [-3.03, 5.26, 22.97], [-1.4, 9.22, 24.74], [-4.25, 9.94, 24.74], [-3.45, 7.12, 24.74], [-4.44, 3.97, 24.74], [-1.21, 4.69, 24.74], [-0.42, 1.86, 24.74], [-3.03, 1.75, 25.14], [-6.07, 7.01, 25.14], [-3.04, 8.76, 25.58], [-6.07, 3.51, 25.59], [-6.06, 0.0, 27.2], [-4.5, 8.22, 27.03], [-2.77, 10.27, 27.08], [-1.86, 7.75, 27.06], [-3.04, 5.27, 26.96], [-1.44, 3.04, 27.12], [-5.74, 5.03, 27.06], [-4.9, 2.48, 27.08], [-3.05, 8.76, 28.56], [-6.01, 3.49, 28.57], [-3.01, 1.56, 29.07], [-6.07, 7.19, 28.95], [-3.42, 7.04, 29.38], [-1.5, 9.3, 29.41], [-4.36, 9.82, 29.35], [-0.45, 1.94, 29.44], [-4.3, 3.87, 29.37], [-1.0, 4.81, 29.51], [-2.96, 5.21, 30.82], [-6.03, 10.47, 6.83], [4.8, 9.13, 8.31], [2.01, 10.03, 8.14], [2.61, 7.18, 8.34], [1.55, 4.03, 8.36], [-7.38, 4.54, 8.4], [-6.43, 1.76, 8.31], [-9.11, 1.91, 8.79], [0.04, 6.81, 8.66], [3.09, 8.76, 9.15], [-0.02, 3.47, 9.17], [-0.0, 0.0, 10.74], [1.6, 8.31, 10.61], [3.35, 10.29, 10.65], [4.21, 7.77, 10.64], [-9.1, 5.26, 10.49], [-7.53, 2.93, 10.69], [0.26, 5.0, 10.65], [1.18, 2.47, 10.68], [3.03, 8.76, 12.14], [0.0, 3.5, 12.14], [-9.1, 1.75, 12.59], [0.0, 7.01, 12.59], [2.62, 7.12, 12.98], [4.66, 9.22, 12.98], [1.82, 9.94, 12.98], [-6.48, 1.86, 12.98], [1.63, 3.97, 12.98], [-7.28, 4.69, 12.98], [0.0, 0.0, 14.76], [3.03, 5.26, 14.76], [-8.69, 3.39, 16.53], [-10.73, 1.29, 16.53], [-7.89, 0.57, 16.53], [0.42, 8.65, 16.53], [-7.7, 6.55, 16.53], [1.21, 5.83, 16.53], [3.03, 8.76, 16.93], [0.0, 3.5, 16.93], [-9.1, 1.75, 17.38], [0.0, 7.01, 17.38], [0.0, 0.0, 18.86], [-7.64, 2.26, 18.86], [-9.39, 0.23, 18.86], [-10.27, 2.76, 18.86], [3.03, 5.26, 18.86], [1.46, 7.52, 18.86], [-6.36, 5.49, 18.86], [-7.24, 8.02, 18.86], [-9.1, 1.75, 20.35], [0.0, 7.01, 20.35], [3.03, 8.76, 20.8], [0.0, 3.5, 20.8], [-10.73, 1.29, 21.19], [-7.89, 0.57, 21.19], [-8.69, 3.39, 21.19], [-7.7, 6.55, 21.19], [1.21, 5.83, 21.19], [0.42, 8.65, 21.19], [0.0, 0.0, 22.97], [3.03, 5.26, 22.97], [4.66, 9.22, 24.74], [1.82, 9.94, 24.74], [2.62, 7.12, 24.74], [1.63, 3.97, 24.74], [-7.28, 4.69, 24.74], [-6.48, 1.86, 24.74], [-9.1, 1.75, 25.14], [0.0, 7.01, 25.14], [3.03, 8.76, 25.58], [0.0, 3.5, 25.59], [0.0, 0.01, 27.21], [1.57, 8.21, 27.03], [3.3, 10.26, 27.08], [4.21, 7.74, 27.06], [3.03, 5.26, 26.96], [-7.5, 3.04, 27.12], [0.33, 5.02, 27.06], [1.16, 2.48, 27.08], [3.02, 8.74, 28.56], [0.05, 3.49, 28.57], [-9.06, 1.56, 29.07], [0.0, 7.2, 28.95], [2.65, 7.03, 29.37], [4.57, 9.28, 29.41], [1.71, 9.81, 29.35], [-6.5, 1.95, 29.46], [1.77, 3.84, 29.38], [-7.07, 4.81, 29.5], [-9.03, 5.18, 30.81], [-0.75, 2.0, 43.58], [1.07, 3.05, 41.6], [-0.75, 2.01, 39.58], [1.08, 3.03, 37.55], [-0.71, 1.94, 35.5], [1.08, 3.06, 33.49], [-4.8, 9.01, 43.58], [-2.98, 10.06, 41.6], [-4.8, 9.01, 39.58], [-2.98, 10.08, 37.53], [-4.82, 9.07, 35.47], [-2.98, 10.07, 33.4], [4.51, 9.71, 43.58], [-11.88, 0.25, 41.6], [4.51, 9.72, 39.58], [-11.87, 0.25, 37.55], [4.5, 9.72, 35.45], [-11.88, 0.26, 33.38], [-2.77, 5.51, 43.58], [-0.96, 6.56, 41.6], [-2.78, 5.51, 39.58], [-0.96, 6.58, 37.54], [-2.78, 5.52, 35.54], [-0.96, 6.56, 33.57], [-5.61, 6.21, 43.58], [-3.79, 7.26, 41.6], [-5.61, 6.21, 39.58], [-3.79, 7.29, 37.54], [-5.6, 6.26, 35.56], [-3.81, 7.29, 33.55], [3.7, 6.91, 43.58], [-6.62, 7.96, 41.6], [3.7, 6.91, 39.58], [-6.63, 7.99, 37.55], [3.69, 6.97, 35.53], [-6.63, 7.95, 33.48], [-3.58, 2.7, 43.58], [-1.76, 3.75, 41.6], [-3.58, 2.71, 39.58], [-1.76, 3.74, 37.54], [-3.57, 2.66, 35.51], [-1.73, 3.71, 33.61], [-6.42, 3.4, 43.58], [-4.6, 4.46, 41.6], [-6.42, 3.41, 39.58], [-4.59, 4.45, 37.54], [-6.41, 3.34, 35.54], [-4.63, 4.44, 33.64], [-9.25, 4.1, 43.58], [-7.43, 5.16, 41.6], [-9.25, 4.11, 39.58], [-7.43, 5.16, 37.54], [-9.25, 4.08, 35.53], [-7.38, 5.17, 33.67], [0.06, 4.81, 43.58], [1.88, 5.86, 41.6], [0.06, 4.81, 39.58], [1.87, 5.87, 37.54], [0.05, 4.78, 35.56], [1.82, 5.89, 33.69], [1.68, 10.41, 43.58], [-2.57, 0.95, 41.6], [1.68, 10.42, 39.58], [-2.56, 0.94, 37.54], [1.67, 10.42, 35.44], [-2.57, 0.96, 33.45], [-7.22, 0.6, 43.58], [-5.41, 1.65, 41.6], [-7.23, 0.6, 39.58], [-5.39, 1.63, 37.55], [-7.21, 0.57, 35.44], [-5.4, 1.66, 33.41], [-10.06, 1.3, 43.58], [-8.24, 2.35, 41.6], [-10.06, 1.31, 39.58], [-8.23, 2.33, 37.54], [-10.04, 1.28, 35.45], [-8.22, 2.36, 33.49], [0.87, 7.61, 43.58], [2.69, 8.66, 41.6], [0.87, 7.61, 39.58], [2.68, 8.69, 37.54], [0.83, 7.69, 35.53], [2.68, 8.66, 33.43], [-1.96, 8.31, 43.58], [-0.15, 9.36, 41.6], [-1.97, 8.31, 39.58], [-0.16, 9.38, 37.55], [-1.99, 8.35, 35.48], [-0.15, 9.35, 33.39]], "largest_force_eV_per_A": 0.018}, "notes_on_the_results": {"warnings": ["Ba₄Ta₂O₉'s bare levels, and so the dipole, are those of its partly filled plane, and may be far from a real surface's. So may the line-up, where the crystals hardly bond."]}, "run_times": ["structure search with the learned potential PET-MAD and D3 (270 atoms): 457 s on 16 vCPUs (AMD EPYC).", "r²SCAN+rVV10 potentials and edges of a bulk crystal in our DFT code (30 atoms): 9 s on 16 vCPUs (AMD EPYC).", "HSE06 band edges of a bulk crystal in our DFT code (30 atoms): 21 s on 60 vCPUs (AMD EPYC).", "r²SCAN+rVV10 relaxation of a slab in our DFT code, 3 runs (90 to 270 atoms): 34 to 1,798 s each on 16 vCPUs (AMD EPYC).", "r²SCAN+rVV10 single point of a slab in our DFT code, 3 runs (90 to 270 atoms): 29 to 808 s each on 16 vCPUs (AMD EPYC, Intel Xeon)."]}